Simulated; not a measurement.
{"material": "P4₂/mnm CrO₂(110) on F-43m BP(110)", "family": "metals on semiconductors and insulators", "design": {"substrate": "BP", "film": "CrO2", "fit": 1}, "method": "One abrupt interface between two stoichiometric slabs in vacuum, at 0 K, with the film strained to the substrate. Indices are on the axes of each space group's standard setting. Each crystal was relaxed beforehand in r²SCAN+rVV10 in VASP. The learned potential PET-MAD ranked its faces and endings, and with D3 chose the arrangement, and but for magnetic metals and some other magnets set the film's thinning and inner displacements and each slab's far face, which DFT holds as they are. r²SCAN+rVV10 in our DFT code (PAW, 480 eV, dipole correction) relaxed up to 6 Å on each side of the interface, and the same atoms of each slab alone, for up to three pairs of endings. The values are those of the pair with the highest work of separation less the cost of its two cuts, which is the potential's less what the bare slabs gain in DFT. Band edges are those of the unstrained bulk crystals in HSE06, plus any spin–orbit shift from r²SCAN in VASP, lined up by the atoms' potentials in each slab's middle, and followed to the interface along any field there.", "check_against_measurements": {"summary": "The barriers were compared with published measurements on 249 pairs, whatever face was measured and with a pair's two barriers related by its measured gap, and were 0.45 eV off for electrons and 0.53 for holes (root mean square), with the largest misses on wide gaps. Their differences between two substrates under one metal beat predicting none, though for electrons only narrowly without the gaps of over 5 eV, but those between two metals on one substrate didn't: they were 0.44 eV off against 0.38, though 70% of those measured at 0.2 eV or more had the right sign. The works were compared with those of 62 pairs, mostly from liquid drops on ceramics or glass and then raised by 28% (the median by which the solid metals' calculated surface energies exceed their liquids' measured surface tensions), and were 0.76 J/m² too high on average, most of all on nitrides, SiC and diamond, and their differences were worse than predicting none (1.04 against 0.54 J/m²). The dipole is unchecked. Where two metals' barriers were calculated to differ by 0.65 eV or more, the measured difference was typically a third of that, so a ranking of metals is the calculation's, and may not hold in real contacts. The 25 electron barriers that were calculated at 0.6 eV or less, with 1.5 eV or more for holes, were 0.5 eV too low on average. About a fifth of the library was added after this comparison: most of its magnets, ordered alloys and semimetals, every crystal of over 24 atoms, and those with Pr, Nd or a noble gas. Eleven electron barriers with those metals, seven of them Cr's, were then 0.77 eV off, or 0.43 without Cr on BN, which was 2.2 eV too low. Three more were stopped unfinished.", "properties": {"electron barrier": {"bar": "missed, with an error in a change of substrate of 0.63 eV, against a bar of 0.40 and 1.31 for predicting no change", "least_change_taken_as_resolved": "0.65 eV"}, "hole barrier": {"bar": "missed, with an error in a change of substrate of 0.80 eV, against a bar of 0.40 and 1.71 for predicting no change", "least_change_taken_as_resolved": "0.8 eV"}}, "failed": {"a barrier's change between two metals on one substrate": "an error of 0.44 eV, against a bar of 0.40 and 0.38 for predicting no change", "work of separation": "an error in a change of 1.04 J/m², against a bar of 0.45 and 0.54 for predicting no change"}}, "known_limit": "Against measurements of liquid metals on crystals with a gap, this method's works of separation did worse than predicting no change. They are those of ideal, clean faces, and can be many times the measured ones, above all on diamond, SiC and nitrides. Our DFT code often warns that a k-mesh, which is shifted off Γ, lacks the crystal's symmetry. For 107 bulk crystals with that warning, the HSE06 gaps were within 0.1 eV of VASP's. Its effect on the slabs is untested.", "warnings": ["r²SCAN often makes a magnetic metal's moments too large, as it may CrO₂'s.", "Nothing tests how far the two crystals would react in time, or whether this interface could be grown. Other faces, endings or oxygen contents can give very different values."], "substrate": {"formula": "BP", "space_group": "F-43m", "lattice_lengths_A": [4.527, 4.527, 4.527], "face": "(110)", "cells_in_the_ending": 1, "outer_planes_before_relaxing": "BP, BP at 1.6 Å", "on_the_relaxed_bare_face": "each element's outermost atom lies at a depth of 0.0 Å for P and 0.5 Å for B", "hse06_gap_eV": 1.95, "r2scan_rvv10_gap_without_spin_orbit_coupling_eV": 1.38, "spin_orbit_coupling_included": false, "bare_ionisation_energy_eV": 6.09, "bare_electron_affinity_eV": 4.14}, "film": {"formula": "CrO2", "space_group": "P4_2/mnm", "lattice_lengths_A": [4.406, 4.406, 2.914], "face": "(110)", "cells_in_the_ending": 1, "outer_planes_before_relaxing": "O, Cr₂O₂ at 1.2 Å, O at 2.5 Å", "on_the_relaxed_bare_face": "each element's outermost atom lies at a depth of 0.0 Å for O and 1.0 Å for Cr", "note": "The lattice lengths are the unstrained crystal's, and the bare levels the strained film's.", "bare_work_function_eV": 6.2}, "fit": "3 cells of CrO₂(110) on 4 of BP(110), with [1-10] along [1-10], in 58.0 Å² and 184 atoms; the film is strained by +3.6% and +2.7% in the plane and −3.5% along its normal", "values": {"electron_barrier_eV": 1.1, "hole_barrier_eV": 0.85, "work_of_separation_J_per_m2": 2.42, "shortest_distance_across_A": 1.44, "interface_dipole_eV": 0.96}, "standard_errors": {}, "definitions": {"electron_barrier_eV": "The substrate's conduction edge less the Fermi level.", "hole_barrier_eV": "The Fermi level less the substrate's valence edge.", "work_of_separation_J_per_m2": "The energy to part the interface into two relaxed slabs, with the film still strained.", "shortest_distance_across_A": "The shortest distance between an atom of the substrate and one of the film.", "interface_dipole_eV": "How far joining raises the film's levels against the substrate's, from where a common vacuum level puts them."}, "search": ["the learned potential PET-MAD, with D3's dispersion, relaxed 32 placings, and has a work of separation of 0.96 J/m² for this one", "BP ends, before relaxing and in one cell of its face, in BP, BP at 1.6 Å", "CrO₂ ends, before relaxing and in one cell of its face, in O, Cr₂O₂ at 1.2 Å, O at 2.5 Å", "the potential has no spin, and was given V in place of Cr", "in the search, magnetic CrO₂ kept its bulk's structure throughout"], "other_endings": [], "bonding": "shortest distance across 1.44 Å (O–B, the film's atom first); contacts within 1.17 times their covalent radii and 0.7 Å of both atoms' shortest: O–B 3.5 per nm² at 1.44–1.48 Å, O–P 3.5 per nm² at 1.57–1.59 Å, Cr–P 3.5 per nm² at 2.52–2.66 Å", "magnetism": ["bulk CrO₂ is ferromagnetic, with 2.3 µB on Cr and 2.0 µB for each formula unit, which came lowest from 7 collinear starts in VASP's r²SCAN before it was relaxed, by 91 meV for each magnetic atom; longer and non-collinear orders weren't tried, and the real crystal's may differ", "in our DFT code's spheres, which differ from VASP's, its magnetic atoms nearest the interface have 1.6 to 2.3 µB on Cr, against 1.7 to 1.8 µB on Cr at the bare face; inside the slab they have 1.7 to 2.0 µB on Cr", "with spins started as in the bulk, the joined cell has 52.0 µB, and its parts 48.0"], "moments_of_the_structures_atoms_bohr_magnetons": [0.0, 0.0, -0.0, -0.0, 0.0, -0.0, -0.0, -0.0, 0.0, -0.0, -0.0, -0.0, 0.0, -0.0, -0.0, -0.0, 0.0, -0.0, -0.0, -0.0, 0.0, -0.0, -0.0, -0.0, -0.0, -0.0, -0.0, 0.0, 0.0, 0.0, 0.0, -0.0, -0.0, -0.0, 0.0, -0.0, -0.0, 0.0, 0.0, -0.0, -0.0, 0.0, 0.0, -0.0, -0.0, 0.0, 0.0, -0.0, -0.0, 0.0, 0.0, -0.0, -0.0, -0.0, 0.0, 0.0, 0.0, 0.0, 0.0, -0.0, -0.0, -0.0, 0.0, -0.0, -0.0, 0.0, 0.0, -0.0, -0.0, 0.0, 0.0, -0.0, -0.0, 0.0, 0.0, -0.0, -0.0, 0.0, 0.0, -0.0, 0.0, -0.0, 0.01, -0.02, 0.0, -0.0, 0.0, -0.0, -0.0, -0.0, 0.0, -0.0, -0.0, -0.0, 0.0, -0.0, -0.0, -0.0, 0.0, -0.0, -0.0, -0.0, 0.0, -0.0, -0.0, -0.0, -0.0, -0.0, 0.0, -0.0, 0.0, -0.02, -0.43, 2.05, 1.85, -0.13, -0.13, -0.11, -0.12, 1.74, 1.95, -0.14, -0.14, -0.13, -0.12, 1.9, 2.01, -0.15, -0.13, -0.09, -0.09, 2.27, 2.14, -0.06, -0.09, 0.01, -0.43, 2.06, 1.85, -0.13, -0.13, -0.11, -0.12, 1.73, 1.95, -0.14, -0.14, -0.11, -0.13, 1.85, 1.99, -0.14, -0.13, -0.1, -0.1, 1.59, 2.14, -0.04, -0.1, 0.01, -0.43, 2.05, 1.85, -0.13, -0.13, -0.1, -0.12, 1.74, 1.94, -0.14, -0.14, -0.13, -0.12, 1.87, 1.95, -0.12, -0.13, -0.08, -0.1, 2.23, 2.19, -0.01, -0.04, 0.01], "structure": {"cell_A": [[6.402, 0.0, 0.0], [0.0, 9.054, 0.0], [0.0, 0.0, 48.0]], "symbols": "B P B P B P B P B P B P B P B P B P B P B P B P B P B P B P B P B P B P B P B P B P B P B P B P B P B P B P B P B P B P B P B P B P B P B P B P B P B P B P B P B P B P B P B P B P B P B P B P B P B P B P B P B P B P B P B P O Cr Cr O O O O Cr Cr O O O O Cr Cr O O O O Cr Cr O O O O Cr Cr O O O O Cr Cr O O O O Cr Cr O O O O Cr Cr O O O O Cr Cr O O O O Cr Cr O O O O Cr Cr O O O O Cr Cr O O O", "substrate_atoms": 112, "positions_from_the_learned_potential_A": [[1.6, 2.03, 7.55], [0.0, 1.09, 7.08], [0.0, 0.0, 8.79], [1.6, 3.43, 8.82], [1.6, 2.26, 10.43], [0.0, 1.13, 10.41], [0.0, 0.0, 12.02], [1.6, 3.4, 12.02], [1.6, 2.26, 13.62], [0.0, 1.13, 13.62], [0.0, 0.0, 15.22], [1.6, 3.4, 15.22], [1.6, 2.26, 16.82], [0.0, 1.13, 16.82], [0.0, 0.0, 18.42], [1.6, 3.4, 18.42], [1.6, 2.26, 20.02], [0.0, 1.13, 20.02], [0.0, 0.0, 21.62], [1.6, 3.4, 21.62], [1.6, 2.26, 23.23], [6.4, 1.13, 23.25], [6.4, 0.02, 24.88], [1.61, 3.37, 24.86], [1.58, 2.23, 26.53], [0.01, 1.1, 26.59], [0.26, 8.89, 28.17], [1.42, 3.58, 27.98], [1.6, 6.56, 7.55], [0.0, 5.61, 7.08], [0.0, 4.53, 8.79], [1.6, 7.95, 8.82], [1.6, 6.79, 10.43], [0.0, 5.66, 10.41], [0.0, 4.53, 12.02], [1.6, 7.92, 12.02], [1.6, 6.79, 13.62], [0.0, 5.66, 13.62], [0.0, 4.53, 15.22], [1.6, 7.92, 15.22], [1.6, 6.79, 16.82], [0.0, 5.66, 16.82], [0.0, 4.53, 18.42], [1.6, 7.92, 18.42], [1.6, 6.79, 20.02], [0.0, 5.66, 20.02], [0.0, 4.53, 21.62], [1.6, 7.92, 21.62], [1.6, 6.79, 23.2], [6.4, 5.66, 23.2], [6.4, 4.5, 24.77], [1.6, 7.95, 24.77], [1.61, 6.72, 26.26], [6.35, 5.74, 26.28], [6.23, 4.49, 27.62], [1.78, 7.81, 27.76], [4.8, 2.03, 7.55], [3.2, 1.09, 7.08], [3.2, 0.0, 8.79], [4.8, 3.43, 8.82], [4.8, 2.26, 10.43], [3.2, 1.13, 10.41], [3.2, 0.0, 12.02], [4.8, 3.4, 12.02], [4.8, 2.26, 13.62], [3.2, 1.13, 13.62], [3.2, 0.0, 15.22], [4.8, 3.4, 15.22], [4.8, 2.26, 16.82], [3.2, 1.13, 16.82], [3.2, 0.0, 18.42], [4.8, 3.4, 18.42], [4.8, 2.26, 20.02], [3.2, 1.13, 20.02], [3.2, 0.0, 21.62], [4.8, 3.4, 21.62], [4.8, 2.25, 23.22], [3.2, 1.14, 23.22], [3.19, 0.04, 24.83], [4.82, 3.35, 24.84], [4.82, 2.26, 26.51], [3.23, 1.15, 26.51], [3.37, 8.77, 27.77], [4.68, 3.49, 28.14], [4.8, 6.56, 7.55], [3.2, 5.61, 7.08], [3.2, 4.53, 8.79], [4.8, 7.95, 8.82], [4.8, 6.79, 10.43], [3.2, 5.66, 10.41], [3.2, 4.53, 12.02], [4.8, 7.92, 12.02], [4.8, 6.79, 13.62], [3.2, 5.66, 13.62], [3.2, 4.53, 15.22], [4.8, 7.92, 15.22], [4.8, 6.79, 16.82], [3.2, 5.66, 16.82], [3.2, 4.53, 18.42], [4.8, 7.92, 18.42], [4.8, 6.79, 20.02], [3.2, 5.66, 20.02], [3.2, 4.53, 21.62], [4.8, 7.92, 21.62], [4.8, 6.8, 23.23], [3.2, 5.65, 23.22], [3.23, 4.49, 24.79], [4.78, 7.97, 24.81], [4.78, 6.84, 26.38], [3.2, 5.67, 26.35], [3.11, 4.43, 27.75], [4.92, 7.75, 28.15], [4.06, 6.25, 40.92], [0.86, 6.25, 39.74], [4.06, 7.75, 39.74], [6.0, 7.75, 39.74], [2.13, 7.75, 39.74], [4.06, 6.25, 38.55], [0.86, 6.25, 37.92], [4.06, 6.25, 36.73], [0.86, 7.75, 36.73], [2.8, 7.75, 36.73], [5.33, 7.75, 36.73], [0.86, 6.25, 35.54], [4.06, 6.25, 34.91], [0.86, 6.25, 33.72], [4.06, 7.75, 33.72], [6.0, 7.75, 33.72], [2.13, 7.75, 33.72], [4.06, 6.25, 32.53], [0.86, 6.25, 31.9], [4.06, 6.25, 30.71], [0.86, 7.75, 30.71], [2.8, 7.75, 30.71], [5.33, 7.75, 30.71], [0.86, 6.25, 29.53], [4.06, 0.21, 40.92], [0.86, 0.21, 39.74], [4.06, 1.72, 39.74], [6.0, 1.72, 39.74], [2.13, 1.72, 39.74], [4.06, 0.21, 38.55], [0.86, 0.21, 37.92], [4.06, 0.21, 36.73], [0.86, 1.72, 36.73], [2.8, 1.72, 36.73], [5.33, 1.72, 36.73], [0.86, 0.21, 35.54], [4.06, 0.21, 34.91], [0.86, 0.21, 33.72], [4.06, 1.72, 33.72], [6.0, 1.72, 33.72], [2.13, 1.72, 33.72], [4.06, 0.21, 32.53], [0.86, 0.21, 31.9], [4.06, 0.21, 30.71], [0.86, 1.72, 30.71], [2.8, 1.72, 30.71], [5.33, 1.72, 30.71], [0.86, 0.21, 29.53], [4.06, 3.23, 40.92], [0.86, 3.23, 39.74], [4.06, 4.74, 39.74], [6.0, 4.74, 39.74], [2.13, 4.74, 39.74], [4.06, 3.23, 38.55], [0.86, 3.23, 37.92], [4.06, 3.23, 36.73], [0.86, 4.74, 36.73], [2.8, 4.74, 36.73], [5.33, 4.74, 36.73], [0.86, 3.23, 35.54], [4.06, 3.23, 34.91], [0.86, 3.23, 33.72], [4.06, 4.74, 33.72], [6.0, 4.74, 33.72], [2.13, 4.74, 33.72], [4.06, 3.23, 32.53], [0.86, 3.23, 31.9], [4.06, 3.23, 30.71], [0.86, 4.74, 30.71], [2.8, 4.74, 30.71], [5.33, 4.74, 30.71], [0.86, 3.23, 29.53]], "relaxed_positions_A": [[1.6, 2.03, 7.55], [0.0, 1.09, 7.08], [0.0, 0.0, 8.79], [1.6, 3.43, 8.82], [1.6, 2.26, 10.43], [0.0, 1.13, 10.41], [0.0, 0.0, 12.02], [1.6, 3.4, 12.02], [1.6, 2.26, 13.62], [0.0, 1.13, 13.62], [0.0, 0.0, 15.22], [1.6, 3.4, 15.22], [1.6, 2.26, 16.82], [0.0, 1.13, 16.82], [0.0, 0.0, 18.42], [1.6, 3.4, 18.42], [1.6, 2.26, 20.02], [0.0, 1.13, 20.02], [0.0, 0.0, 21.62], [1.6, 3.4, 21.62], [1.6, 2.27, 23.23], [6.4, 1.14, 23.24], [6.4, 0.02, 24.85], [1.61, 3.38, 24.86], [1.61, 2.23, 26.48], [0.01, 1.11, 26.51], [0.2, 9.04, 28.13], [1.56, 3.57, 27.9], [1.6, 6.56, 7.55], [0.0, 5.61, 7.08], [0.0, 4.53, 8.79], [1.6, 7.95, 8.82], [1.6, 6.79, 10.43], [0.0, 5.66, 10.41], [0.0, 4.53, 12.02], [1.6, 7.92, 12.02], [1.6, 6.79, 13.62], [0.0, 5.66, 13.62], [0.0, 4.53, 15.22], [1.6, 7.92, 15.22], [1.6, 6.79, 16.82], [0.0, 5.66, 16.82], [0.0, 4.53, 18.42], [1.6, 7.92, 18.42], [1.6, 6.79, 20.02], [0.0, 5.66, 20.02], [0.0, 4.53, 21.62], [1.6, 7.92, 21.62], [1.6, 6.79, 23.21], [6.4, 5.65, 23.21], [6.38, 4.48, 24.79], [1.6, 7.94, 24.79], [1.62, 6.73, 26.28], [6.35, 5.77, 26.29], [6.31, 4.42, 27.53], [1.58, 7.73, 27.87], [4.8, 2.03, 7.55], [3.2, 1.09, 7.08], [3.2, 0.0, 8.79], [4.8, 3.43, 8.82], [4.8, 2.26, 10.43], [3.2, 1.13, 10.41], [3.2, 0.0, 12.02], [4.8, 3.4, 12.02], [4.8, 2.26, 13.62], [3.2, 1.13, 13.62], [3.2, 0.0, 15.22], [4.8, 3.4, 15.22], [4.8, 2.26, 16.82], [3.2, 1.13, 16.82], [3.2, 0.0, 18.42], [4.8, 3.4, 18.42], [4.8, 2.26, 20.02], [3.2, 1.13, 20.02], [3.2, 0.0, 21.62], [4.8, 3.4, 21.62], [4.8, 2.26, 23.22], [3.19, 1.14, 23.22], [3.2, 0.01, 24.8], [4.79, 3.34, 24.85], [4.8, 2.22, 26.49], [3.21, 1.08, 26.49], [3.27, 8.68, 27.78], [4.79, 3.43, 28.06], [4.8, 6.56, 7.55], [3.2, 5.61, 7.08], [3.2, 4.53, 8.79], [4.8, 7.95, 8.82], [4.8, 6.79, 10.43], [3.2, 5.66, 10.41], [3.2, 4.53, 12.02], [4.8, 7.92, 12.02], [4.8, 6.79, 13.62], [3.2, 5.66, 13.62], [3.2, 4.53, 15.22], [4.8, 7.92, 15.22], [4.8, 6.79, 16.82], [3.2, 5.66, 16.82], [3.2, 4.53, 18.42], [4.8, 7.92, 18.42], [4.8, 6.79, 20.02], [3.2, 5.66, 20.02], [3.2, 4.53, 21.62], [4.8, 7.92, 21.62], [4.8, 6.79, 23.22], [3.2, 5.65, 23.25], [3.22, 4.5, 24.88], [4.79, 7.95, 24.81], [4.77, 6.86, 26.4], [3.22, 5.66, 26.49], [3.21, 4.61, 28.24], [4.9, 7.8, 28.18], [4.29, 6.5, 40.92], [1.09, 6.5, 39.73], [4.29, 8.01, 39.73], [6.22, 8.01, 39.73], [2.35, 8.01, 39.73], [4.29, 6.5, 38.54], [1.09, 6.5, 37.91], [4.29, 6.5, 36.72], [1.09, 8.01, 36.72], [3.02, 8.01, 36.72], [5.55, 8.01, 36.72], [1.09, 6.5, 35.54], [4.29, 6.5, 34.9], [1.1, 6.49, 33.67], [4.27, 7.96, 33.72], [6.23, 7.99, 33.64], [2.34, 7.99, 33.7], [4.23, 6.45, 32.41], [1.25, 6.45, 31.73], [4.45, 6.61, 30.52], [1.18, 8.04, 30.69], [3.14, 8.14, 30.49], [5.61, 8.08, 30.76], [1.28, 6.78, 29.11], [4.29, 0.46, 40.92], [1.09, 0.46, 39.73], [4.29, 1.97, 39.73], [6.22, 1.97, 39.73], [2.35, 1.97, 39.73], [4.29, 0.46, 38.54], [1.09, 0.46, 37.91], [4.29, 0.46, 36.72], [1.09, 1.97, 36.72], [3.02, 1.97, 36.72], [5.55, 1.97, 36.72], [1.09, 0.46, 35.54], [4.29, 0.46, 34.9], [1.09, 0.46, 33.7], [4.27, 2.02, 33.73], [6.23, 1.99, 33.65], [2.34, 1.99, 33.7], [4.23, 0.47, 32.55], [1.21, 0.45, 31.85], [4.36, 0.49, 30.86], [1.16, 1.9, 30.69], [3.17, 1.87, 30.41], [5.61, 1.91, 30.74], [0.82, 0.48, 29.33], [4.29, 3.48, 40.92], [1.09, 3.48, 39.73], [4.29, 4.99, 39.73], [6.22, 4.99, 39.73], [2.35, 4.99, 39.73], [4.29, 3.48, 38.54], [1.09, 3.48, 37.91], [4.29, 3.48, 36.72], [1.09, 4.99, 36.72], [3.02, 4.99, 36.72], [5.55, 4.99, 36.72], [1.09, 3.48, 35.54], [4.29, 3.48, 34.9], [1.1, 3.5, 33.68], [4.28, 5.0, 33.63], [6.24, 4.99, 33.64], [2.35, 4.99, 33.71], [4.24, 3.52, 32.43], [1.24, 3.52, 31.77], [4.48, 3.39, 30.56], [1.12, 4.97, 30.59], [3.17, 5.0, 29.67], [5.67, 5.02, 30.43], [1.13, 3.28, 29.38]], "largest_force_eV_per_A": 0.112}, "run_times": ["structure search with the learned potential PET-MAD and D3 (184 atoms): 552 s on 16 vCPUs (AMD EPYC).", "r²SCAN+rVV10 potentials and edges of a bulk crystal in our DFT code (2 atoms): 6 s on 16 vCPUs (Intel Xeon).", "HSE06 band edges of a bulk crystal in our DFT code (2 atoms): 7 s on 16 vCPUs (Intel Xeon).", "r²SCAN+rVV10 relaxation of a slab in our DFT code, 5 runs (72 to 184 atoms): 100 to 3,910 s each on 16 vCPUs (AMD EPYC, Intel Xeon).", "r²SCAN+rVV10 single point of a slab in our DFT code (184 atoms): 592 s on 60 vCPUs (Intel Xeon).", "r²SCAN+rVV10 single point of a slab in our DFT code, 2 runs (72 to 112 atoms): 143 to 242 s each on 16 vCPUs (Intel Xeon)."]}